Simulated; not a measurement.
{"formula": "BaNi5Sn2", "space_group": "Immm", "property": "orbital make-up of the electronic states", "method": {"name": "r²SCAN, with Löwdin's projections of the states", "program": "our DFT code", "known_error": "In our tests on 61 crystals, our DFT code and VASP agreed within 0.05 eV on a centre and 1 point on a share nine times in ten, but another choice of orbitals often changes a share by 10 to 60% of itself, and typically moves a centre by 0.1 eV, or by 0.3 for an early metal's d and 0.7 for a metal's p."}, "notes": ["Our DFT code projects the states on free atoms' orbitals, made orthogonal by Löwdin's method, and our own script averages over energy, so counts and shares are approximate.", "A shell's centre is the mean energy of the middle 80% of its filled states, over all its element's atoms, and its marks are the means around their 10% and 90% points. Its count includes its share of the bonds, so a formally empty shell has one too.", "Energies are from the Fermi level, and states are counted down to −12 eV, or −17 for Ba 5p, Sn 5s and Sn 5p. A shell may have gaps between its marks, so its centre is a mean and needn't be a level. Weight in a distant band can pull a mark far out, and the centre too.", "Densities of states are of both spins, and are converged to about 5%, except beside narrow peaks and in dips. Those at the Fermi level are averaged over about 0.1 eV, so beside a steep edge they take in its tail.", "The rest of the states lies in shells that aren't named, such as most elements' outer s, or in no orbital, as between the atoms. Most metals' empty p shells aren't projected on, so their neighbours' counts and shares take in part of that weight.", "The empty d shell of Ba is projected on for the shares, and not for the counts.", "The d shell of Ba is wide enough to take in part of the neighbours' states, so its weight at the Fermi level can be too high.", "These states are calculated without spin–orbit coupling, which would split Ba 5p and Sn 5p."], "caution": "The crystal's structure or ground state is in some doubt; see the notes after the results.", "structure": {"cell": {"a": 4.028, "b": 6.584, "c": 10.518}, "sites": [["Ba", "2a", 0, 0, 0], ["Ni", "2d", 0.5, 0, 0.5], ["Ni", "8l", 0, 0.1772, 0.3823], ["Sn", "4j", 0.5, 0, 0.2629]], "relaxed_in": "r²SCAN", "starting_structure": "a guess, made by putting other elements into a known structure and scaling its cell"}, "values": {"filled_shells": {"Ba 5p": {"electrons_per_atom": 5.9, "centre_eV": -13.01, "lower_mark_eV": -13.3, "upper_mark_eV": -11.5}, "Ni 3d": {"electrons_per_atom": 9.0, "centre_eV": -1.57, "lower_mark_eV": -2.9, "upper_mark_eV": -0.5}, "Sn 5s": {"electrons_per_atom": 1.6, "centre_eV": -7.69, "lower_mark_eV": -9.2, "upper_mark_eV": -3.3}, "Sn 5p": {"electrons_per_atom": 3.1, "centre_eV": -3.09, "lower_mark_eV": -5.7, "upper_mark_eV": -0.7}}, "states_at_the_fermi_level_per_eV_per_atom": 0.93, "mean_states_per_eV_per_atom_in_ranges_from_the_fermi_level": {"−1.5 to 0 eV": 2.02, "−0.3 to 0 eV": 1.03, "0 to 0.3 eV": 0.76, "0 to 1.5 eV": 0.53}, "shares_at_the_fermi_level_percent": {"Ni 3d": 67, "Sn 5p": 16, "Ba 5d": 7, "Sn 5s": 2, "the rest": 9}, "states_at_the_fermi_level_per_eV_per_atom_of_its_element": {"Ba 5d": 0.53, "Ni 3d": 0.99, "Sn 5s": 0.057, "Sn 5p": 0.6}}, "ground_state": {"method": "r²SCAN", "program": "our DFT code", "energy_above_hull_meV_per_atom": 260, "magnetic_order": "ferromagnetic", "kind_of_order_is_decided_in_this_method": false}, "notes_on_the_results": {"notes": ["Within 1.5 eV of the Fermi level the density of states, per eV and atom and averaged over about 0.1 eV, is highest (3.86) at −0.95 eV. It stays above half of that from −1.23 to −0.48 eV. Within 1.5 eV of the Fermi level it is lowest (0.40) at +0.95 eV.", "The remaining notes are on the crystal's structure and ground state.", "The crystal's relaxation moved far from the starting structure.", "The magnetic order is undecided, since the lowest states are too close to rank with confidence. DFT often gives a metal weak moments that the real one lacks, so this one's may not be real."]}, "run_times": {"this_property": ["Our DFT code, r²SCAN single point with density of states, 2 runs (8 atoms, 10×10×10 k-mesh, 19×19×19 k-mesh for the density of states, spin-polarised): 3.0 to 3.8 min each on 16 vCPUs (AMD EPYC).", "Of these, the runs added for the analysis of the shells (methods run: r²SCAN) used 49 vCPU-minutes.", "Of these, the runs added for the analysis of the Fermi level (methods run: r²SCAN) used 60 vCPU-minutes.", "A calculation may also rest on runs that weren't added for it."]}}